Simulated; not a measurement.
{"series": "Wet etching by F⁻, with no further water molecules: Si–OSi(OH)₃, with OH or F on the centre", "what_changes": "the number of F groups on the centre", "about": "These values are gathered from the members' own records, and the series may have further members that aren't given here. A pair of members is compared in the methods that have both. The methods disagree on it if two put it in opposite orders, each by more than any stated margin, and it's otherwise too close to tell if one is within that margin. Signs are counted likewise. A percentage is null where the mean size is within the margin. Agreement between methods doesn't show that they're right.", "quantities": [{"quantity": "the free-energy barrier at 25 °C, in kJ/mol, as the largest rise from the separate reactants, their complex or an intermediate", "methods_and_checks": ["Each cluster is a free molecule, whose name gives the bond that breaks after a dash, or as atoms 1 and 2 of its SMILES, and one step's rate isn't a film's etch rate. The functionals' values are def2-TZVPD single points by PySCF 2.15.1, in SMD water unless another continuum is named, on B3LYP-D4's structures, which a learned potential proposed, and with B3LYP-D4's vibrations. Any CCSD(T) is Psi4 1.11's DLPNO, with MP2's correction to the basis limit and ωB97M-V's solvation. The separate reactants are the cluster alone, and the etchant with its waters, each at 1 mol/L but for water, which is pure. Every method's barrier is along the path whose top is the lowest found by ωB97M-V, though it may start from a minimum beside that path, and every method's highest free energy is on that same path, which needn't be the lowest by the other methods. These calculations missed their check against measurements. ωB97M-V's barriers are 13 kJ/mol (17%) off on average for molecules in water, and order 49 of 53 clearly different pairs rightly, but its differences are about as far off as the measured ones are large. Against films' etch rates it's 27 kJ/mol (30%) off for Si, Ge and their compounds, and 44 (54%) too low for metals' oxides. It orders only 24 of 35 clear pairs of films rightly, and wrongly makes nitride faster than silica in dilute HF, and Ge slower than Si in H₂O₂.", "The continuum alone hydrates a small ion too weakly, so with few waters the separate reactants lie too high, by tens of kJ/mol where there are none, and the levels above them are too low. The barrier can still be much higher, with so little water to carry a proton or hydrate the group that leaves."], "members": [{"member": "Si(OH)₃–OSi(OH)₃", "note": "Associative.", "ωB97M-V": 39.7, "PBE0-D3(BJ)": 47.8, "r²SCAN-D4": 44.5, "LC-ωPBE-D3(BJ)": 48.8, "CCSD(T)": 38.2, "ωB97M-V in C-PCM": 41.8}, {"member": "Si(OH)₂F–OSi(OH)₃", "note": "Associative.", "ωB97M-V": 67.9, "PBE0-D3(BJ)": 64.8, "r²SCAN-D4": 64.5, "LC-ωPBE-D3(BJ)": 72.2, "CCSD(T)": 66.1, "ωB97M-V in C-PCM": 67.4}, {"member": "SiF₃–OSi(OH)₃", "note": "Associative. Its record lists a doubt.", "ωB97M-V": 143.0, "PBE0-D3(BJ)": 142.7, "r²SCAN-D4": 141.1, "LC-ωPBE-D3(BJ)": 148.6, "CCSD(T)": 137.2, "ωB97M-V in C-PCM": 165.8}], "agreement": {"margin": 4.0, "all methods": {"on_each_member's_sign": {"agree": 3, "disagree": 0}, "on_each_pair's_order": {"agree": 3, "disagree": 0}}, "PBE0-D3(BJ) against ωB97M-V": {"on_each_member's_sign": {"agree": 3, "disagree": 0}, "on_each_pair's_order": {"agree": 3, "disagree": 0}, "mean_difference": 1.57, "mean_absolute_difference_as_percent_of_the_mean_size": 4.6, "mean_absolute_difference_in_changes_between_members_as_percent_of_their_mean_size": 10.8}, "r²SCAN-D4 against ωB97M-V": {"on_each_member's_sign": {"agree": 3, "disagree": 0}, "on_each_pair's_order": {"agree": 3, "disagree": 0}, "mean_difference": -0.167, "mean_absolute_difference_as_percent_of_the_mean_size": 4.0, "mean_absolute_difference_in_changes_between_members_as_percent_of_their_mean_size": 7.9}, "LC-ωPBE-D3(BJ) against ωB97M-V": {"on_each_member's_sign": {"agree": 3, "disagree": 0}, "on_each_pair's_order": {"agree": 3, "disagree": 0}, "mean_difference": 6.33, "mean_absolute_difference_as_percent_of_the_mean_size": 7.6, "mean_absolute_difference_in_changes_between_members_as_percent_of_their_mean_size": 4.6}, "CCSD(T) against ωB97M-V": {"on_each_member's_sign": {"agree": 3, "disagree": 0}, "on_each_pair's_order": {"agree": 3, "disagree": 0}, "mean_difference": -3.03, "mean_absolute_difference_as_percent_of_the_mean_size": 3.6, "mean_absolute_difference_in_changes_between_members_as_percent_of_their_mean_size": 4.2}, "ωB97M-V in C-PCM against ωB97M-V": {"on_each_member's_sign": {"agree": 3, "disagree": 0}, "on_each_pair's_order": {"agree": 3, "disagree": 0}, "mean_difference": 8.13, "mean_absolute_difference_as_percent_of_the_mean_size": 10.1, "mean_absolute_difference_in_changes_between_members_as_percent_of_their_mean_size": 22.6}}}, {"quantity": "the path's highest free energy above the separate reactants at 25 °C, in kJ/mol", "methods_and_checks": ["Each cluster is a free molecule, whose name gives the bond that breaks after a dash, or as atoms 1 and 2 of its SMILES, and one step's rate isn't a film's etch rate. The functionals' values are def2-TZVPD single points by PySCF 2.15.1, in SMD water unless another continuum is named, on B3LYP-D4's structures, which a learned potential proposed, and with B3LYP-D4's vibrations. Any CCSD(T) is Psi4 1.11's DLPNO, with MP2's correction to the basis limit and ωB97M-V's solvation. The separate reactants are the cluster alone, and the etchant with its waters, each at 1 mol/L but for water, which is pure. Every method's barrier is along the path whose top is the lowest found by ωB97M-V, though it may start from a minimum beside that path, and every method's highest free energy is on that same path, which needn't be the lowest by the other methods. These calculations missed their check against measurements. ωB97M-V's barriers are 13 kJ/mol (17%) off on average for molecules in water, and order 49 of 53 clearly different pairs rightly, but its differences are about as far off as the measured ones are large. Against films' etch rates it's 27 kJ/mol (30%) off for Si, Ge and their compounds, and 44 (54%) too low for metals' oxides. It orders only 24 of 35 clear pairs of films rightly, and wrongly makes nitride faster than silica in dilute HF, and Ge slower than Si in H₂O₂.", "The continuum alone hydrates a small ion too weakly, so with few waters the separate reactants lie too high, by tens of kJ/mol where there are none, and the levels above them are too low. The barrier can still be much higher, with so little water to carry a proton or hydrate the group that leaves."], "members": [{"member": "Si(OH)₃–OSi(OH)₃", "ωB97M-V": -24.7, "PBE0-D3(BJ)": -23.4, "r²SCAN-D4": -33.7, "LC-ωPBE-D3(BJ)": -12.5, "CCSD(T)": -29.5, "ωB97M-V in C-PCM": -22.3}, {"member": "Si(OH)₂F–OSi(OH)₃", "ωB97M-V": -13.9, "PBE0-D3(BJ)": -13.1, "r²SCAN-D4": -24.0, "LC-ωPBE-D3(BJ)": -1.4, "CCSD(T)": -18.2, "ωB97M-V in C-PCM": -9.8}, {"member": "SiF₃–OSi(OH)₃", "ωB97M-V": 29.1, "PBE0-D3(BJ)": 32.3, "r²SCAN-D4": 21.5, "LC-ωPBE-D3(BJ)": 41.1, "CCSD(T)": 22.9, "ωB97M-V in C-PCM": 53.6}], "agreement": {"margin": 4.0, "all methods": {"on_each_member's_sign": {"agree": 2, "disagree": 0, "too_close_to_tell": 1}, "on_each_pair's_order": {"agree": 3, "disagree": 0}}, "PBE0-D3(BJ) against ωB97M-V": {"on_each_member's_sign": {"agree": 3, "disagree": 0}, "on_each_pair's_order": {"agree": 3, "disagree": 0}, "mean_difference": 1.77, "mean_absolute_difference_as_percent_of_the_mean_size": 7.8, "mean_absolute_difference_in_changes_between_members_as_percent_of_their_mean_size": 4.5}, "r²SCAN-D4 against ωB97M-V": {"on_each_member's_sign": {"agree": 3, "disagree": 0}, "on_each_pair's_order": {"agree": 3, "disagree": 0}, "mean_difference": -8.9, "mean_absolute_difference_as_percent_of_the_mean_size": 39.4, "mean_absolute_difference_in_changes_between_members_as_percent_of_their_mean_size": 4.6}, "LC-ωPBE-D3(BJ) against ωB97M-V": {"on_each_member's_sign": {"agree": 2, "disagree": 0, "too_close_to_tell": 1}, "on_each_pair's_order": {"agree": 3, "disagree": 0}, "mean_difference": 12.2, "mean_absolute_difference_as_percent_of_the_mean_size": 54.2, "mean_absolute_difference_in_changes_between_members_as_percent_of_their_mean_size": 0.9}, "CCSD(T) against ωB97M-V": {"on_each_member's_sign": {"agree": 3, "disagree": 0}, "on_each_pair's_order": {"agree": 3, "disagree": 0}, "mean_difference": -5.1, "mean_absolute_difference_as_percent_of_the_mean_size": 22.6, "mean_absolute_difference_in_changes_between_members_as_percent_of_their_mean_size": 3.5}, "ωB97M-V in C-PCM against ωB97M-V": {"on_each_member's_sign": {"agree": 3, "disagree": 0}, "on_each_pair's_order": {"agree": 3, "disagree": 0}, "mean_difference": 10.3, "mean_absolute_difference_as_percent_of_the_mean_size": 45.8, "mean_absolute_difference_in_changes_between_members_as_percent_of_their_mean_size": 41.1}}}]}